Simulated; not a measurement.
{"material": "R3m InSe(0001) on P-3c1 Mg₄Nb₂O₉(0001)", "family": "junctions of semiconductors and insulators", "design": {"substrate": "Mg4Nb2O9", "film": "InSe R3m", "fit": 1}, "method": "One abrupt interface between two stoichiometric slabs in vacuum, at 0 K, with the film strained to the substrate. Indices are on the axes of each space group's standard setting. Each crystal was relaxed beforehand in r²SCAN+rVV10 in VASP. The learned potential PET-MAD ranked its faces and endings, and with D3 chose the arrangement, and but for magnetic metals and some other magnets set the film's thinning and inner displacements and each slab's far face, which DFT holds as they are. r²SCAN+rVV10 in our DFT code (PAW, 480 eV, dipole correction) relaxed up to 6 Å on each side of the interface, and the same atoms of each slab alone, for up to three pairs of endings. The values are those of the pair with the highest work of separation less the cost of its two cuts, which is the potential's less what the bare slabs gain in DFT. Band edges are those of the unstrained bulk crystals in HSE06, plus any spin–orbit shift from r²SCAN in VASP, lined up by the atoms' potentials in each slab's middle, and followed to the interface along any field there.", "check_against_measurements": {"summary": "The valence offsets were compared with published measurements on 103 pairs, whatever face was measured, and the conduction offsets on 40, many of them derived from measured gaps. They were 0.91 and 0.93 eV off (root mean square). Half of the valence offsets were within 0.38 eV, but 19 missed by over 1 eV, and the worst by 3.9 eV. Sorted afterwards, those with a face that is said to be made neutral by a partly filled plane, or with a warning of a field, did no better than predicting no change, and those with a gap of over 6 eV were about 1.2 eV off. The work and the dipole are unchecked. About a fifth of the library was added after this comparison: most of its magnets, ordered alloys and semimetals, every crystal of over 24 atoms, and those with Pr, Nd or a noble gas.", "properties": {"valence offset": {"bar": "missed, with a mean error in a change of 0.92 eV, against a bar of 0.35 and 1.76 for predicting no change", "least_change_taken_as_resolved": "0.95 eV"}, "conduction offset": {"bar": "missed, with a mean error in a change of 0.70 eV, against a bar of 0.35 and 1.42 for predicting no change", "least_change_taken_as_resolved": "0.95 eV"}}}, "known_limit": "Our DFT code often warns that a k-mesh, which is shifted off Γ, lacks the crystal's symmetry. For 107 bulk crystals with that warning, the HSE06 gaps were within 0.1 eV of VASP's. Its effect on the slabs is untested.", "warnings": ["Only those faces of Mg₄Nb₂O₉ that have small cells were tried, so it may have one of lower energy.", "Nothing tests how far the two crystals would react in time, or whether this interface could be grown. Other faces, endings or oxygen contents can give very different values."], "caution": "Some of these results are doubtful; see the notes after them.", "substrate": {"formula": "Mg4Nb2O9", "space_group": "P-3c1", "lattice_lengths_A": [5.138, 5.138, 13.939], "face": "(0001)", "cells_in_the_ending": 1, "outer_planes_before_relaxing": "Mg, O₃ at 0.9 Å, Nb at 1.7 Å, Mg at 2.4 Å", "on_the_relaxed_bare_face": "each element's outermost atom lies at a depth of 0.0 Å for Mg, 0.3 Å for O and 1.1 Å for Nb", "hse06_gap_eV": 5.25, "r2scan_rvv10_gap_without_spin_orbit_coupling_eV": 4.14, "spin_orbit_coupling_included": true, "bare_ionisation_energy_eV": 6.45, "bare_electron_affinity_eV": 1.21}, "film": {"formula": "InSe", "space_group": "R3m", "lattice_lengths_A": [4.022, 4.022, 25.297], "face": "(0001)", "cells_in_the_ending": 1, "outer_planes_before_relaxing": "Se, In at 1.3 Å", "on_the_relaxed_bare_face": "each element's outermost atom lies at a depth of 0.0 Å for Se and 1.3 Å for In", "note": "The lattice lengths are the unstrained crystal's, and the bare levels the strained film's.", "hse06_gap_eV": 1.12, "r2scan_rvv10_gap_without_spin_orbit_coupling_eV": 0.8, "spin_orbit_coupling_included": true, "bare_ionisation_energy_eV": 5.62, "bare_electron_affinity_eV": 4.5}, "fit": "7 cells of InSe(0001) on 4 of Mg₄Nb₂O₉(0001), with [5-4-10] along [11-20], in 91.4 Å² and 264 atoms; the film is strained by −3.4% and −3.4% in the plane and +2.2% along its normal", "values": {"valence_offset_eV": 1.13, "conduction_offset_eV": -2.99, "work_of_separation_J_per_m2": 0.39, "shortest_distance_across_A": 2.83, "interface_dipole_eV": 0.3, "alignment": "straddling (type I), with the lower conduction edge in InSe and the higher valence edge in InSe"}, "standard_errors": {}, "definitions": {"valence_offset_eV": "The film's valence edge less the substrate's.", "conduction_offset_eV": "The film's conduction edge less the substrate's.", "work_of_separation_J_per_m2": "The energy to part the interface into two relaxed slabs, with the film still strained.", "shortest_distance_across_A": "The shortest distance between an atom of the substrate and one of the film.", "interface_dipole_eV": "How far joining raises the film's levels against the substrate's, from where a common vacuum level puts them."}, "search": ["the learned potential PET-MAD, with D3's dispersion, relaxed 32 placings, and has a work of separation of 0.48 J/m² for this one", "Mg₄Nb₂O₉ ends, before relaxing and in one cell of its face, in Mg, O₃ at 0.9 Å, Nb at 1.7 Å, Mg at 2.4 Å", "InSe ends, before relaxing and in one cell of its face, in Se, In at 1.3 Å"], "other_endings": [], "bonding": "shortest distance across 2.83 Å (Se–Mg, the film's atom first); contacts within 1.17 times their covalent radii and 0.7 Å of both atoms' shortest: Se–Mg 3.3 per nm² at 2.83–2.85 Å", "structure": {"cell_A": [[10.276, 0.0, 0.0], [-5.138, 8.899, 0.0], [0.0, 0.0, 60.48]], "symbols": "Mg O O O Nb Mg O O O Mg Nb O O O Mg Mg O O O Nb Mg O O O Mg Nb O O O Mg Mg O O O Nb Mg O O O Mg Nb O O O Mg Mg O O O Nb Mg O O O Mg Nb O O O Mg Mg O O O Nb Mg O O O Mg Nb O O O Mg Mg O O O Nb Mg O O O Mg Nb O O O Mg Mg O O O Nb Mg O O O Mg Nb O O O Mg Mg O O O Nb Mg O O O Mg Nb O O O Mg Mg O O O Nb Mg O O O Mg Nb O O O Mg Mg O O O Nb Mg O O O Mg Nb O O O Mg Mg O O O Nb Mg O O O Mg Nb O O O Mg Mg O O O Nb Mg O O O Mg Nb O O O Mg Se In In Se Se In In Se Se In In Se Se In In Se Se In In Se Se In In Se Se In In Se Se In In Se Se In In Se Se In In Se Se In In Se Se In In Se Se In In Se Se In In Se Se In In Se Se In In Se Se In In Se Se In In Se Se In In Se Se In In Se Se In In Se", "substrate_atoms": 180, "positions_from_the_learned_potential_A": [[-0.0, 2.96, 7.85], [4.18, 1.39, 8.2], [1.68, 0.13, 8.2], [1.84, 2.92, 8.2], [5.14, 8.9, 9.01], [2.57, 1.48, 9.59], [-1.81, 3.15, 10.52], [0.74, 1.3, 10.51], [-1.51, 8.89, 10.51], [-0.0, 2.97, 11.38], [5.14, 8.9, 12.02], [1.6, 3.03, 12.83], [-0.85, 4.32, 12.83], [-0.75, 1.55, 12.83], [2.57, 1.48, 13.78], [-0.0, 2.97, 14.24], [0.97, 1.42, 15.19], [3.42, 0.13, 15.19], [3.32, 2.9, 15.19], [0.0, 0.0, 15.99], [2.57, 1.48, 16.68], [-0.75, 1.29, 17.5], [1.82, 3.16, 17.5], [1.49, 0.0, 17.5], [-0.0, 2.97, 18.31], [0.0, 0.0, 19.0], [-1.6, 3.03, 19.8], [0.85, 4.32, 19.8], [0.75, 1.55, 19.8], [2.57, 1.48, 20.75], [-0.0, 2.97, 21.21], [4.17, 1.42, 22.16], [1.72, 0.13, 22.16], [1.82, 2.9, 22.16], [-5.14, 8.9, 22.98], [2.56, 1.48, 23.64], [-1.81, 3.16, 24.47], [0.74, 1.3, 24.48], [-1.5, 8.88, 24.47], [-0.01, 2.97, 25.44], [10.27, 0.01, 25.99], [1.64, 3.02, 26.79], [-0.9, 4.35, 26.8], [-0.76, 1.52, 26.8], [2.61, 1.47, 27.31], [-2.57, 7.41, 7.85], [1.61, 5.84, 8.2], [-0.89, 4.58, 8.2], [-0.73, 7.37, 8.2], [7.71, 4.45, 9.01], [-0.0, 5.93, 9.59], [-4.38, 7.6, 10.52], [-1.83, 5.75, 10.51], [1.06, 4.44, 10.51], [-2.57, 7.42, 11.38], [7.71, 4.45, 12.02], [-0.97, 7.48, 12.83], [-3.42, 8.77, 12.83], [-3.32, 6.0, 12.83], [-0.0, 5.93, 13.78], [-2.57, 7.42, 14.24], [-1.6, 5.87, 15.19], [0.85, 4.58, 15.19], [0.75, 7.35, 15.19], [-2.57, 4.45, 15.99], [-0.0, 5.93, 16.68], [6.96, 5.74, 17.5], [-0.75, 7.61, 17.5], [-1.08, 4.45, 17.5], [-2.57, 7.42, 18.31], [-2.57, 4.45, 19.0], [-4.17, 7.48, 19.8], [-1.72, 8.77, 19.8], [-1.82, 6.0, 19.8], [-0.0, 5.93, 20.75], [-2.57, 7.42, 21.21], [1.6, 5.87, 22.16], [-0.85, 4.58, 22.16], [-0.75, 7.35, 22.16], [7.71, 4.45, 22.97], [-0.0, 5.93, 23.64], [-4.38, 7.61, 24.48], [-1.83, 5.77, 24.47], [1.06, 4.44, 24.48], [-2.57, 7.43, 25.44], [-2.57, 4.48, 25.97], [-0.93, 7.51, 26.81], [-3.46, 8.8, 26.8], [-3.35, 5.97, 26.78], [-0.0, 5.94, 27.33], [5.14, 2.96, 7.85], [9.32, 1.39, 8.2], [6.82, 0.13, 8.2], [6.98, 2.92, 8.2], [-0.0, 8.9, 9.01], [7.71, 1.48, 9.59], [3.32, 3.15, 10.52], [5.88, 1.3, 10.51], [3.63, 8.89, 10.51], [5.14, 2.97, 11.38], [0.0, 8.9, 12.02], [6.74, 3.03, 12.83], [4.28, 4.32, 12.83], [4.39, 1.55, 12.83], [7.71, 1.48, 13.78], [5.14, 2.97, 14.24], [6.11, 1.42, 15.19], [8.56, 0.13, 15.19], [8.45, 2.9, 15.19], [5.14, 0.0, 15.99], [7.71, 1.48, 16.68], [4.39, 1.29, 17.5], [6.96, 3.16, 17.5], [6.63, 0.0, 17.5], [5.14, 2.97, 18.31], [5.14, 0.0, 19.0], [3.54, 3.03, 19.8], [5.99, 4.32, 19.8], [5.88, 1.55, 19.8], [7.71, 1.48, 20.75], [5.14, 2.97, 21.21], [9.31, 1.42, 22.16], [6.85, 0.13, 22.16], [6.96, 2.9, 22.16], [5.14, 0.0, 22.97], [7.71, 1.48, 23.64], [3.32, 3.15, 24.45], [5.88, 1.3, 24.45], [3.64, 8.89, 24.48], [5.14, 2.97, 25.39], [0.02, 8.89, 25.97], [6.75, 3.07, 26.73], [4.25, 4.32, 26.73], [4.41, 1.52, 26.73], [7.69, 1.53, 27.32], [2.57, 7.41, 7.85], [6.75, 5.84, 8.2], [4.25, 4.58, 8.2], [4.41, 7.37, 8.2], [2.57, 4.45, 9.01], [5.14, 5.93, 9.59], [0.76, 7.6, 10.52], [3.31, 5.75, 10.51], [6.2, 4.44, 10.51], [2.57, 7.42, 11.38], [2.57, 4.45, 12.02], [4.17, 7.48, 12.83], [1.72, 8.77, 12.83], [1.82, 6.0, 12.83], [5.14, 5.93, 13.78], [2.57, 7.42, 14.24], [3.54, 5.87, 15.19], [5.99, 4.58, 15.19], [5.88, 7.35, 15.19], [2.57, 4.45, 15.99], [5.14, 5.93, 16.68], [1.82, 5.74, 17.5], [4.39, 7.61, 17.5], [4.06, 4.45, 17.5], [2.57, 7.42, 18.31], [2.57, 4.45, 19.0], [0.97, 7.48, 19.8], [3.42, 8.77, 19.8], [3.32, 6.0, 19.8], [5.14, 5.93, 20.75], [2.57, 7.42, 21.21], [6.74, 5.87, 22.16], [4.28, 4.58, 22.16], [4.39, 7.35, 22.16], [2.57, 4.45, 22.97], [5.13, 5.94, 23.64], [0.76, 7.6, 24.47], [3.3, 5.75, 24.47], [6.2, 4.45, 24.45], [2.58, 7.41, 25.44], [2.55, 4.43, 25.97], [4.2, 7.49, 26.8], [1.7, 8.81, 26.79], [1.82, 5.95, 26.8], [5.1, 5.9, 27.31], [-0.05, 5.94, 52.63], [2.15, 5.51, 51.28], [2.14, 5.51, 48.5], [5.81, 0.85, 47.16], [2.14, 5.51, 44.01], [1.4, 7.63, 42.66], [1.4, 7.63, 39.88], [2.14, 5.52, 38.54], [1.4, 7.63, 35.38], [3.6, 7.21, 34.05], [2.83, 3.44, 31.26], [1.39, 7.58, 29.88], [-2.99, 8.48, 52.63], [-0.79, 8.06, 51.28], [-0.8, 8.06, 48.5], [2.87, 3.4, 47.16], [-0.8, 8.05, 44.01], [3.6, 1.27, 42.66], [3.61, 1.28, 39.88], [-0.8, 8.06, 38.54], [3.6, 1.27, 35.38], [5.8, 0.85, 34.05], [-0.06, 5.92, 31.32], [3.56, 1.29, 29.97], [6.55, 4.67, 52.63], [-1.52, 4.24, 51.28], [-1.53, 4.24, 48.5], [-3.0, 8.48, 47.16], [-1.53, 4.24, 44.01], [-2.27, 6.36, 42.66], [-2.27, 6.36, 39.88], [-1.53, 4.24, 38.54], [-2.27, 6.36, 35.38], [-0.06, 5.93, 34.07], [-0.74, 2.11, 31.28], [-2.22, 6.36, 29.89], [-0.79, 2.12, 52.63], [1.41, 1.7, 51.28], [1.4, 1.7, 48.5], [-0.06, 5.94, 47.16], [1.4, 1.7, 44.01], [0.67, 3.82, 42.66], [0.67, 3.82, 39.88], [1.4, 1.7, 38.54], [0.67, 3.82, 35.38], [2.87, 3.4, 34.05], [-3.03, 8.43, 31.28], [0.65, 3.84, 29.88], [3.62, 7.21, 52.63], [5.82, 6.79, 51.28], [5.81, 6.79, 48.5], [-0.8, 2.12, 47.16], [5.81, 6.78, 44.01], [10.21, 0.0, 42.66], [10.21, 0.01, 39.88], [5.81, 6.79, 38.54], [10.21, 0.0, 35.38], [-3.0, 8.48, 34.05], [6.61, 4.68, 31.26], [5.08, 8.89, 29.9], [2.88, 3.39, 52.63], [5.08, 2.97, 51.28], [5.07, 2.97, 48.5], [3.61, 7.21, 47.16], [5.07, 2.97, 44.01], [4.34, 5.09, 42.66], [4.34, 5.09, 39.88], [5.07, 2.97, 38.54], [4.34, 5.09, 35.38], [6.55, 4.66, 34.05], [5.8, 0.78, 31.26], [4.39, 5.12, 29.95], [5.82, 0.85, 52.63], [8.02, 0.43, 51.28], [8.01, 0.43, 48.5], [6.54, 4.67, 47.16], [8.01, 0.43, 44.01], [7.27, 2.54, 42.66], [7.28, 2.55, 39.88], [8.01, 0.43, 38.54], [7.27, 2.55, 35.38], [-0.79, 2.12, 34.05], [3.59, 7.24, 31.27], [7.3, 2.48, 29.96]], "relaxed_positions_A": [[-0.0, 2.96, 7.85], [4.18, 1.39, 8.2], [1.68, 0.13, 8.2], [1.84, 2.92, 8.2], [5.14, 8.9, 9.01], [2.57, 1.48, 9.59], [-1.81, 3.15, 10.52], [0.74, 1.3, 10.51], [-1.51, 8.89, 10.51], [-0.0, 2.97, 11.38], [5.14, 8.9, 12.02], [1.6, 3.03, 12.83], [-0.85, 4.32, 12.83], [-0.75, 1.55, 12.83], [2.57, 1.48, 13.78], [0.0, 2.97, 14.24], [0.97, 1.42, 15.19], [3.42, 0.13, 15.19], [3.32, 2.9, 15.19], [0.0, 0.0, 15.99], [2.57, 1.48, 16.68], [-0.75, 1.29, 17.5], [1.82, 3.16, 17.5], [1.49, 0.0, 17.5], [0.0, 2.97, 18.31], [0.0, 0.0, 19.0], [-1.6, 3.03, 19.8], [0.85, 4.32, 19.8], [0.75, 1.55, 19.8], [2.57, 1.48, 20.75], [0.0, 2.97, 21.21], [4.17, 1.42, 22.16], [1.72, 0.13, 22.16], [1.82, 2.9, 22.16], [-5.14, 8.9, 22.97], [2.55, 1.48, 23.63], [-1.83, 3.15, 24.46], [0.74, 1.31, 24.47], [-1.5, 8.91, 24.46], [-0.01, 2.95, 25.45], [10.27, 0.0, 25.98], [1.64, 3.02, 26.79], [-0.9, 4.35, 26.77], [-0.74, 1.51, 26.8], [2.58, 1.46, 27.29], [-2.57, 7.41, 7.85], [1.61, 5.84, 8.2], [-0.89, 4.58, 8.2], [-0.73, 7.37, 8.2], [7.71, 4.45, 9.01], [-0.0, 5.93, 9.59], [-4.38, 7.6, 10.52], [-1.83, 5.75, 10.51], [1.06, 4.44, 10.51], [-2.57, 7.42, 11.38], [7.71, 4.45, 12.02], [-0.97, 7.48, 12.83], [-3.42, 8.77, 12.83], [-3.32, 6.0, 12.83], [0.0, 5.93, 13.78], [-2.57, 7.42, 14.24], [-1.6, 5.87, 15.19], [0.85, 4.58, 15.19], [0.75, 7.35, 15.19], [-2.57, 4.45, 15.99], [0.0, 5.93, 16.68], [6.96, 5.74, 17.5], [-0.75, 7.61, 17.5], [-1.08, 4.45, 17.5], [-2.57, 7.42, 18.31], [-2.57, 4.45, 19.0], [-4.17, 7.48, 19.8], [-1.72, 8.77, 19.8], [-1.82, 6.0, 19.8], [0.0, 5.93, 20.75], [-2.57, 7.42, 21.21], [1.6, 5.87, 22.16], [-0.85, 4.58, 22.16], [-0.75, 7.35, 22.16], [7.7, 4.43, 22.99], [-0.0, 5.93, 23.45], [-4.37, 7.61, 24.47], [-1.7, 5.78, 24.56], [0.99, 4.54, 24.56], [-2.58, 7.44, 25.45], [-2.59, 4.45, 26.01], [-0.93, 7.51, 26.77], [-3.46, 8.78, 26.8], [-3.35, 5.97, 26.79], [-0.0, 5.93, 26.08], [5.14, 2.96, 7.85], [9.32, 1.39, 8.2], [6.82, 0.13, 8.2], [6.98, 2.92, 8.2], [-0.0, 8.9, 9.01], [7.71, 1.48, 9.59], [3.32, 3.15, 10.52], [5.88, 1.3, 10.51], [3.63, 8.89, 10.51], [5.14, 2.97, 11.38], [0.0, 8.9, 12.02], [6.74, 3.03, 12.83], [4.28, 4.32, 12.83], [4.39, 1.55, 12.83], [7.71, 1.48, 13.78], [5.14, 2.97, 14.24], [6.11, 1.42, 15.19], [8.56, 0.13, 15.19], [8.45, 2.9, 15.19], [5.14, 0.0, 15.99], [7.71, 1.48, 16.68], [4.39, 1.29, 17.5], [6.96, 3.16, 17.5], [6.63, 0.0, 17.5], [5.14, 2.97, 18.31], [5.14, 0.0, 19.0], [3.54, 3.03, 19.8], [5.99, 4.32, 19.8], [5.88, 1.55, 19.8], [7.71, 1.48, 20.75], [5.14, 2.97, 21.21], [9.31, 1.42, 22.16], [6.85, 0.13, 22.16], [6.96, 2.9, 22.16], [5.12, 0.02, 22.99], [7.72, 1.47, 23.63], [3.29, 3.15, 24.46], [5.9, 1.27, 24.46], [3.64, 8.88, 24.47], [5.14, 2.97, 25.4], [0.01, 8.91, 26.01], [6.74, 3.03, 26.75], [4.28, 4.32, 26.76], [4.39, 1.54, 26.76], [7.72, 1.51, 27.29], [2.57, 7.41, 7.85], [6.75, 5.84, 8.2], [4.25, 4.58, 8.2], [4.41, 7.37, 8.2], [2.57, 4.45, 9.01], [5.14, 5.93, 9.59], [0.76, 7.6, 10.52], [3.31, 5.75, 10.51], [6.2, 4.44, 10.51], [2.57, 7.42, 11.38], [2.57, 4.45, 12.02], [4.17, 7.48, 12.83], [1.72, 8.77, 12.83], [1.82, 6.0, 12.83], [5.14, 5.93, 13.78], [2.57, 7.42, 14.24], [3.54, 5.87, 15.19], [5.99, 4.58, 15.19], [5.88, 7.35, 15.19], [2.57, 4.45, 15.99], [5.14, 5.93, 16.68], [1.82, 5.74, 17.5], [4.39, 7.61, 17.5], [4.06, 4.45, 17.5], [2.57, 7.42, 18.31], [2.57, 4.45, 19.0], [0.97, 7.48, 19.8], [3.42, 8.77, 19.8], [3.32, 6.0, 19.8], [5.14, 5.93, 20.75], [2.57, 7.42, 21.21], [6.74, 5.87, 22.16], [4.28, 4.58, 22.16], [4.39, 7.35, 22.16], [2.59, 4.45, 22.99], [5.15, 5.95, 23.63], [0.71, 7.49, 24.56], [3.32, 5.74, 24.46], [6.22, 4.47, 24.45], [2.59, 7.41, 25.45], [2.58, 4.43, 26.01], [4.19, 7.51, 26.8], [1.7, 8.81, 26.79], [1.83, 5.94, 26.77], [5.11, 5.93, 27.29], [-0.04, 5.93, 52.55], [2.16, 5.51, 51.21], [2.15, 5.51, 48.43], [5.82, 0.85, 47.08], [2.15, 5.51, 43.93], [1.42, 7.63, 42.58], [1.42, 7.63, 39.8], [2.15, 5.51, 38.46], [1.42, 7.63, 35.31], [3.62, 7.21, 33.97], [2.8, 3.42, 31.19], [1.42, 7.6, 29.75], [-2.97, 8.48, 52.55], [-0.77, 8.05, 51.21], [-0.78, 8.05, 48.43], [2.89, 3.39, 47.08], [-0.78, 8.05, 43.93], [3.62, 1.27, 42.58], [3.62, 1.27, 39.8], [-0.78, 8.05, 38.46], [3.62, 1.27, 35.31], [5.82, 0.84, 33.97], [-0.05, 5.93, 31.14], [3.59, 1.27, 29.93], [6.57, 4.66, 52.55], [-1.51, 4.24, 51.21], [-1.52, 4.24, 48.43], [-2.98, 8.48, 47.08], [-1.52, 4.24, 43.93], [-2.25, 6.36, 42.58], [-2.25, 6.36, 39.8], [-1.52, 4.24, 38.46], [-2.25, 6.36, 35.31], [-0.05, 5.93, 33.94], [-0.71, 2.14, 31.2], [-2.23, 6.37, 29.76], [-0.77, 2.12, 52.55], [1.43, 1.7, 51.21], [1.42, 1.7, 48.43], [-0.05, 5.94, 47.08], [1.42, 1.7, 43.93], [0.68, 3.81, 42.58], [0.69, 3.82, 39.8], [1.42, 1.7, 38.46], [0.68, 3.81, 35.31], [2.88, 3.4, 33.97], [-3.01, 8.4, 31.2], [0.67, 3.83, 29.75], [3.63, 7.21, 52.55], [5.83, 6.78, 51.21], [5.82, 6.78, 48.43], [-0.78, 2.12, 47.08], [5.82, 6.78, 43.93], [10.23, -0.0, 42.58], [10.23, 0.0, 39.8], [5.82, 6.78, 38.46], [10.23, 0.0, 35.31], [-2.99, 8.47, 33.97], [6.63, 4.72, 31.19], [5.09, 8.9, 29.85], [2.9, 3.39, 52.55], [5.1, 2.97, 51.21], [5.09, 2.97, 48.43], [3.62, 7.21, 47.08], [5.09, 2.97, 43.93], [4.35, 5.08, 42.58], [4.36, 5.09, 39.8], [5.09, 2.97, 38.46], [4.35, 5.09, 35.31], [6.56, 4.66, 33.97], [5.85, 0.75, 31.19], [4.38, 5.12, 29.92], [5.83, 0.85, 52.55], [8.03, 0.43, 51.21], [8.03, 0.43, 48.43], [6.56, 4.66, 47.08], [8.02, 0.42, 43.93], [7.29, 2.54, 42.58], [7.29, 2.55, 39.8], [8.02, 0.43, 38.46], [7.29, 2.54, 35.31], [-0.78, 2.12, 33.97], [3.57, 7.26, 31.19], [7.31, 2.51, 29.92]], "largest_force_eV_per_A": 0.035}, "notes_on_the_results": {"warnings": ["The joined cell has rearranged, moving an atom of Mg in Mg₄Nb₂O₉ by 1.6 Å, and another search could end elsewhere."]}, "run_times": ["structure search with the learned potential PET-MAD and D3 (264 atoms): 595 s on 16 vCPUs (AMD EPYC).", "r²SCAN+rVV10 potentials and edges of a bulk crystal in our DFT code, 2 runs (4 to 30 atoms): 8 s each on 16 vCPUs (AMD EPYC, Intel Xeon).", "HSE06 band edges of a bulk crystal in our DFT code (30 atoms): 11 s on 60 vCPUs (AMD EPYC).", "HSE06 band edges of a bulk crystal in our DFT code (4 atoms): 13 s on 16 vCPUs (AMD EPYC).", "r²SCAN+rVV10 relaxation of a slab in our DFT code, 3 runs (84 to 264 atoms): 33 to 1,456 s each on 16 vCPUs (AMD EPYC, Intel Xeon).", "r²SCAN+rVV10 single point of a slab in our DFT code (264 atoms): 419 s on 60 vCPUs (Intel Xeon).", "r²SCAN+rVV10 single point of a slab in our DFT code, 2 runs (84 to 180 atoms): 104 to 185 s each on 16 vCPUs (AMD EPYC, Intel Xeon)."]}